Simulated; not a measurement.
{"formula": "CePa3O8", "space_group": "R-3m", "property": "band gap", "method": {"name": "HSE06, without phonons or spin–orbit coupling", "program": "dft", "known_error": "In our tests HSE06 and r²SCAN disagreed on which magnets are half-metals, as on Co₂MnSi and Co₂FeSi, and we have no test of one spin's gap against measurement."}, "notes": ["HSE06 exaggerates a metal's splitting of the spins, and can make a half-metal of one that really has no such gap, or no moments.", "The calculation keeps the crystal's symmetry, so it could miss a gap that needs orbitals or charges to order, or atoms to pair.", "The remaining notes are on the crystal's structure and ground state.", "Few compounds of Pa have been made, so a missing competing phase is likelier than usual.", "r²SCAN leaves the 4f electron of trivalent Ce at the Fermi level, which can make an insulator a metal. A partly filled 4f shell has several states in r²SCAN, and a calculation can end in one that is up to 0.1 eV per atom above the lowest.", "A partly filled 5f shell has several states in r²SCAN, and a calculation can end in one that is up to 0.1 eV per atom above the lowest, with another gap and another ranking of the magnetic orders.", "r²SCAN can give a metal moments that are too large, or that the real one lacks, and can choose the wrong order."], "caution": "Some of these results are doubtful; see the notes after them.", "values": {"band_gap_eV": 0.0, "gap_of_one_spin_eV": 5.52}, "structure": {"cell": {"a": 3.877, "c": 37.99}, "sites": [["Ce", "3a", 0, 0, 0], ["Pa", "3b", 0, 0, 0.5], ["Pa", "6c", 0, 0, 0.2501], ["O", "6c", 0, 0, 0.0668], ["O", "6c", 0, 0, 0.1875], ["O", "6c", 0, 0, 0.3079], ["O", "6c", 0, 0, 0.4385]], "relaxed_in": "r²SCAN", "starting_structure": "a guess, made by putting other elements into another crystal's structure, and relaxing or resizing it with learned potentials"}, "ground_state": {"method": "r²SCAN", "program": "dft", "energy_above_hull_meV_per_atom": 15, "band_gap_eV": 0.0, "band_gap_with_spin_orbit_eV": 0.0, "magnetic_order": "ferromagnetic", "kind_of_order_is_decided_in_this_method": false}, "notes_on_the_results": {"notes": ["It is a half-metal in HSE06: the minority spin has a gap of 5.52 eV, with the Fermi level about 4.5 eV above the gap's lower edge.", "HSE06's state is the lower of two that were found with the d or f orbitals filled differently, by 49 meV per atom.", "In r²SCAN it is a half-metal too.", "The remaining notes are on the crystal's structure and ground state.", "The crystal lies 15 meV per atom above another structure of this formula, one built by analogy in space group Cmmm.", "The ground state's moments on protactinium are the spins alone, without the orbital moments that spin–orbit coupling brings. The real moments on protactinium, and their order, may be quite different, or they may vanish.", "The magnetic order is undecided, since the lowest states are too close to rank with confidence.", "r²SCAN puts the filled 5f levels of protactinium too high and the empty ones too low, which can close a gap, and then makes its magnetic order unreliable. Such salts are usually insulators, so the real crystal may well have a gap.", "Spin–orbit coupling takes the ground state's density of states at the Fermi level from 0.44 to 0.59 per eV per atom."]}, "run_times": {"this_property": ["HSE06 single point with band energies, 2 runs (12 atoms, 98 k-points, bands at 7 k-points, spin-polarised): 9.2 to 14 min each on 16 vCPUs (Intel Xeon).", "PBEsol+U single point, 3 runs (12 atoms, 16 k-points, spin-polarised): 9 to 13 s each on 4 vCPUs (Intel Xeon), summing to 34 s.", "PBEsol+U search for the lowest filling of the orbitals (12 atoms, 16 k-points, spin-polarised, light settings): 4.2 min on 4 vCPUs (Intel Xeon).", "Together these used 6.6 vCPU-hours."]}}